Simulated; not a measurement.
{"film": "amorphous In–Ga–Zn oxide (In:Ga:Zn = 4:1:1)", "defect": "one F in place of an O", "series": "F atoms in place of O in amorphous In–Ga–Zn oxide (In:Ga:Zn = 4:1:1), from site to site", "method": "Plane-wave PAW DFT in our DFT code, at the one k-point (¼, ¼, ¼) and at the film's own fixed lattice. r²SCAN found the structures, with the middle of a smooth cutoff at 330 eV in the searches and then at 540 eV. HSE06, DD-PBE0 and HISS are single points at those structures, at 510 eV. DD-PBE0 has 1/ε∞ = 0.257 of exact exchange, by the film's calculated ε∞, and HISS is a double range-separated hybrid. An even number of electrons was relaxed without spin, and then tested for a lower magnetic state in r²SCAN, but not in the hybrids. \"HSE06, relaxed\" is no single point, but has each structure converged again in HSE06. At each charge DFT relaxed starting structures about the site. Where a first round of those gave a form of the wanted sort, with an even number of electrons, a learned potential proposed more. The lowest form of that sort was taken, which needn't be the lowest in the cell. Where hops were searched, it then settled, step by step, into any lower minimum that it reaches with its charge kept, either over less than 0.2 eV or, if that minimum is no hop away, by a way no higher than its lowest hop. The film wasn't annealed about it. At +1 it's the ion F⁻ at the chosen O's site, or within 2.5 Å of it. At −1, r²SCAN searched for a form that traps two further electrons on metals, of which one lies within 4.2 Å of that site or of the ion. Where there is none, or the level (+1/−1) lies over the conduction edge, it's a shallow donor as far as this search shows, and any such trap is at most metastable. Its starts had the ion at or beside its site, so that form and level are for an ion that has had no time to diffuse away. Parting into a neutral vacancy and a distant ion is often lower, and is estimated apart, where both were calculated. That adds the vacancy's formation energy to that of the added ion that is its cell's lowest in r²SCAN, with no interaction or barrier. Charge 0 wasn't searched, since all three traps of one electron that we tested gave it to the band in a larger cell. A hop moves the defect by over 1.5 Å, or changes which anions are bonded to each other. It keeps its charge all the way, and in r²SCAN has a barrier back of at least 0.15 eV. Ways on which the charge leaves for a band weren't aimed at, and don't count. A move of under 2.5 Å counts only if the ion both loses a metal and gains one. Changing places with an O was hardly searched. A hop may only cross the void that it's in, and leaving that can take several times as much, so the lowest doesn't show how mobile it is. Its hops were aimed at places between the film's atoms. Most leave its own site vacant, though an O may move in. Those by way of a second vacancy, which may be far lower, weren't searched. A hop's barrier is r²SCAN's highest saddle over the start, with no zero-point energy or correction for images. Where it has several, those within 0.1 eV of that one were tested too, and some lower ones, as where its prefactor is large. Its rate adds the waiting time over any of them that lengthens the wait by a quarter or more in some method. An untested one may still be the slowest. A rate is along that one way, and counts no time in any minimum but the start. A hop's end may fall further. A single hop may be undone, so these aren't the activation energies of diffusion. Climbing-image nudged elastic bands (NEBs) ran towards the likeliest neighbouring minima. A saddle was sought at each hump, and any that converged was relaxed down both sides, until saddles, or NEBs with no hump, joined the two ends, or a few rounds had run. The lowest hops found are given, with each sort of end in turn. Rates are from harmonic transition-state theory with quantum modes and no thermal expansion, times Skodje and Truhlar's tunnelling factor for a parabolic barrier. A prefactor is one saddle's rate divided by exp(−barrier/kT), so it includes the zero-point energy, which the barrier leaves out. Every method's rate has r²SCAN's prefactor, in which any other mode within 15 cm⁻¹ of zero counts as 15. The modes are the whole cell's, at the lower cutoff. Structures and charges are r²SCAN's. A way that was still unjoined after a few rounds of NEBs was dropped, unless those put it under every joined hop, in which case more were run. In, Ga and Zn count as bonded to O, F or N within 2.65, 2.35 and 2.5 Å, and to Cl within 0.35 more. Two anions are bonded within 2.1 Å, or 2.3 with Cl. A metal's count of O leaves out an added O₂. Its bond to O is broken or made if it passes that length by 0.15 Å on both sides.", "film's_making": "The film is modelled by 7 cubic, periodic and stoichiometric cells of 174 atoms, with no surface and no hydrogen of their own. A learned potential cooled each from a melt, at 10 K/ps from 1,900 to 700 K, at no pressure. 1 more of this film's cells was dropped for beginning to crystallise. r²SCAN relaxed the cells to zero pressure, though a cube keeps a shear stress of about 1 GPa, and aged them: it put a vacancy (neutral, and +2) or a proton at each O, or a hydride beside each metal atom, relaxed, undid that and relaxed again, and kept any form that was over 0.04 eV lower with no O–O or metal–metal bond. A wider search can still find lower ones. A sputtered or ALD film isn't made so, and its structure may differ.", "known_errors": "At 14 sites of seven such defects in two compositions, r²SCAN's search was repeated with about twice the starts and paths. Two, of F and Cl in an O's place, found lower starts and hadn't ended. Of the others' 14 lowest barriers, eight stayed within 0.05 eV, and six fell, by 3 to 23%, so a lower hop is often missed. Converged again in cells four times as large, in r²SCAN at the lower cutoff, 13 barriers moved by 0.06 eV (root mean square; 4% of their mean), and one of them by about 20%. Another, which moves 26 atoms, didn't converge there. At the same structures, 94 r²SCAN barriers, none of them O₂'s, differed in VASP by 0.05 eV (root mean square; 4% of their mean), and the oxide ion's by 9%. Against the RPA at the same structures, 131 barriers of F, Cl, N₂ and the oxide ion differed by 8% in r²SCAN, 4% in HSE06, 5% in DD-PBE0 and 14% in HISS (root mean squares, over their mean of 1.3 eV). These defects' prefactors weren't tested, and nor was the harmonic approximation.", "lab_check": "We know of no measured barrier or rate that is surely this defect's, so these values are unchecked.", "cell": {"atoms": "In48 Ga12 Zn12 O102", "side_Å": 13.23, "film's_density_g/cm³": 6.37}, "site": "cell 2, site 171 (In3Ga), an O that was chosen at random, apart from its cell's others", "charges": [{"charge": "+1", "start": {"it_is": "a fluoride ion", "its_anions": [{"atom": "F", "its_metals_(and_how_many_O_each_has)": "In at 2.27 Å (5 O), In at 2.27 Å (5 O), In at 2.32 Å (5 O)", "Bader_charge_e": -0.81}]}, "search": "18 relaxations at neighbouring places, 19 NEBs and 16 saddles, some of which may be the same", "hops": [{"hop": "F moves to another place", "its_move_Å": 3.32, "its_metals": {"kept": "In", "lost": "In2", "gained": "Ga"}, "from_its_site_at_the_start_and_the_end_Å": [0.1, 3.4], "an_O_ends_within_1_Å_of_where_it_was": false, "saddles_on_the_way": 1, "film's_change": {"furthest_move": "F by 3.32 Å", "move_over_0.5_Å": "1 F and 1 O", "bonds_broken": "1 Zn–O"}, "saddle": {"its_unstable_mode_moves_most": "F", "its_anions": [{"atom": "F", "its_metals_(and_how_many_O_each_has)": "In at 2.13 Å (5 O), Ga at 2.32 Å (4 O), In at 2.41 Å (5 O)", "Bader_charge_e": -0.81}], "atoms_within_3.5_Å_of_the_moving_F_xyz": "F 0.00 0.00 0.00; In -1.54 -0.33 1.44; Ga 0.22 -1.09 -2.03; O -0.04 0.76 -2.29; In 2.03 -1.02 0.82; Ga -1.08 1.90 -1.22; O 0.26 -1.46 2.01; O -2.20 1.37 0.12; O 1.29 -2.07 -0.88; O 2.52 0.93 0.46; O -2.73 -1.61 0.35", "imaginary_wavenumber_cm⁻¹": 91}, "end": {"it_is": "a fluoride ion", "its_anions": [{"atom": "F", "its_metals_(and_how_many_O_each_has)": "Ga at 1.87 Å (4 O), In at 2.14 Å (5 O)", "Bader_charge_e": -0.81}]}, "end_over_the_start_eV": {"r²SCAN": 1.34, "HSE06": 1.43, "DD-PBE0": 1.45, "HISS": 1.66, "HSE06, relaxed": 1.43}, "barrier_eV": {"r²SCAN": 1.49, "HSE06": 1.55, "DD-PBE0": 1.56, "HISS": 1.71, "HSE06, relaxed": 1.54}, "barrier's_range_across_methods": {"eV": 0.21, "percent_of_their_mean": 14}, "zero-point_change_eV": -0.03, "rates": {"100 °C": {"prefactor_THz": 41.0, "log10_of_the_rate_per_second": {"r²SCAN": -6.6, "HSE06": -7.3, "DD-PBE0": -7.5, "HISS": -9.4, "HSE06, relaxed": -7.1}, "range_in_decades": 2.9}, "250 °C": {"prefactor_THz": 40.0, "log10_of_the_rate_per_second": {"r²SCAN": -0.8, "HSE06": -1.3, "DD-PBE0": -1.4, "HISS": -2.8, "HSE06, relaxed": -1.2}, "range_in_decades": 2.0}, "400 °C": {"prefactor_THz": 39.0, "log10_of_the_rate_per_second": {"r²SCAN": 2.4, "HSE06": 2.0, "DD-PBE0": 1.9, "HISS": 0.8, "HSE06, relaxed": 2.1}, "range_in_decades": 1.6}}}], "barriers_of_the_other_hops_that_were_found,_in_r²SCAN_at_the_lower_cutoff_eV": [1.65, 1.99, 2.4, 2.46, 3.44]}], "note_on_the_runs": "A run of rough relaxations has up to four, with the time of all and the steps of the longest.", "run_times": ["rough r²SCAN relaxations of a search, in our DFT code, 5 runs (174 atoms): 368 to 816 s each on 4 vCPUs (AMD EPYC).", "rough r²SCAN bands, with their saddles and descents, in our DFT code, 19 runs (174 atoms): 402 to 8,651 s each on 4 vCPUs (AMD EPYC, AMD EPYC 9755, Intel Xeon).", "r²SCAN saddle search and single point, in our DFT code (174 atoms): 398 s on 8 vCPUs (AMD EPYC 9755).", "single points in HSE06, DD-PBE0, HISS, with the search for lower states, in our DFT code, 2 runs (174 atoms): 41 to 52 s each on one H100.", "HSE06 saddle search and single point, in our DFT code (174 atoms): 33 s on one H100.", "r²SCAN relaxation and single point, in our DFT code (174 atoms): 243 s on 8 vCPUs (AMD EPYC 9755).", "HSE06 relaxation and single point, in our DFT code (174 atoms): 27 s on one H100.", "the whole cell's rough r²SCAN force constants, by finite differences, in our DFT code, 2 runs (174 atoms): 225 to 244 s each on one H100."]}